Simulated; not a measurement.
{"material": "I-42m Cu₂CdSiTe₄(103) on P2₁/m HfSe₃(101)", "family": "junctions of semiconductors and insulators", "design": {"substrate": "HfSe3", "film": "Cu2CdSiTe4", "fit": 1}, "method": "One abrupt interface between two stoichiometric slabs in vacuum, at 0 K, with the film strained to the substrate. Indices are on the axes of each space group's standard setting. Each crystal was relaxed beforehand in r²SCAN+rVV10 in VASP. The learned potential PET-MAD ranked its faces and endings, and with D3 chose the arrangement, and but for magnetic metals and some other magnets set the film's thinning and inner displacements and each slab's far face, which DFT holds as they are. r²SCAN+rVV10 in our DFT code (PAW, 480 eV, dipole correction) relaxed up to 6 Å on each side of the interface, and the same atoms of each slab alone, for up to three pairs of endings. The values are those of the pair with the highest work of separation less the cost of its two cuts, which is the potential's less what the bare slabs gain in DFT. Band edges are those of the unstrained bulk crystals in HSE06, plus any spin–orbit shift from r²SCAN in VASP, lined up by the atoms' potentials in each slab's middle, and followed to the interface along any field there.", "check_against_measurements": {"summary": "The valence offsets were compared with published measurements on 103 pairs, whatever face was measured, and the conduction offsets on 40, many of them derived from measured gaps. They were 0.91 and 0.93 eV off (root mean square). Half of the valence offsets were within 0.38 eV, but 19 missed by over 1 eV, and the worst by 3.9 eV. Sorted afterwards, those with a face that is said to be made neutral by a partly filled plane, or with a warning of a field, did no better than predicting no change, and those with a gap of over 6 eV were about 1.2 eV off. The work and the dipole are unchecked. About a fifth of the library was added after this comparison: most of its magnets, ordered alloys and semimetals, every crystal of over 24 atoms, and those with Pr, Nd or a noble gas.", "properties": {"valence offset": {"bar": "missed, with a mean error in a change of 0.92 eV, against a bar of 0.35 and 1.76 for predicting no change", "least_change_taken_as_resolved": "0.95 eV"}, "conduction offset": {"bar": "missed, with a mean error in a change of 0.70 eV, against a bar of 0.35 and 1.42 for predicting no change", "least_change_taken_as_resolved": "0.95 eV"}}}, "known_limit": "Our DFT code often warns that a k-mesh, which is shifted off Γ, lacks the crystal's symmetry. For 107 bulk crystals with that warning, the HSE06 gaps were within 0.1 eV of VASP's. Its effect on the slabs is untested.", "warnings": ["Nothing tests how far the two crystals would react in time, or whether this interface could be grown. Other faces, endings or oxygen contents can give very different values."], "caution": "Some of these results are doubtful; see the notes after them.", "substrate": {"formula": "HfSe3", "space_group": "P2_1/m", "lattice_lengths_A": [5.377, 3.723, 9.495], "face": "(101)", "cells_in_the_ending": 1, "outer_planes_before_relaxing": "Se₂, HfSe at 1.4 Å, HfSe at 1.9 Å", "on_the_relaxed_bare_face": "each element's outermost atom lies at a depth of 0.0 Å for Se and 1.5 Å for Hf", "hse06_gap_eV": 0.83, "r2scan_rvv10_gap_without_spin_orbit_coupling_eV": 0.45, "spin_orbit_coupling_included": true, "bare_ionisation_energy_eV": 5.47, "bare_electron_affinity_eV": 4.64}, "film": {"formula": "Cu2CdSiTe4", "space_group": "I-42m", "lattice_lengths_A": [6.119, 6.119, 11.788], "face": "(103)", "cells_in_the_ending": 1, "outer_planes_before_relaxing": "Cu, Te at 0.4 Å, Cd at 0.8 Å, Te at 1.3 Å", "on_the_relaxed_bare_face": "each element's outermost atom lies at a depth of 0.0 Å for Te, 0.8 Å for Cu, 1.1 Å for Cd and 2.1 Å for Si", "note": "The lattice lengths are the unstrained crystal's, and the bare levels the strained film's.", "hse06_gap_eV": 1.14, "r2scan_rvv10_gap_without_spin_orbit_coupling_eV": 0.75, "spin_orbit_coupling_included": true, "bare_ionisation_energy_eV": 5.01, "bare_electron_affinity_eV": 3.87}, "fit": "2 cells of Cu₂CdSiTe₄(103) on 3 of HfSe₃(101), with [3-1-1] along [010], in 128.5 Å² and 232 atoms; the film is strained by +0.1% and −3.9% in the plane and +1.7% along its normal", "values": {"valence_offset_eV": 0.23, "conduction_offset_eV": 0.55, "work_of_separation_J_per_m2": 0.31, "shortest_distance_across_A": 2.34, "interface_dipole_eV": -0.23, "alignment": "staggered (type II), with the lower conduction edge in HfSe₃ and the higher valence edge in Cu₂CdSiTe₄"}, "standard_errors": {"valence_offset_eV": 0.22, "conduction_offset_eV": 0.22, "interface_dipole_eV": 0.21, "shortest_distance_across_A": 0.01}, "definitions": {"valence_offset_eV": "The film's valence edge less the substrate's.", "conduction_offset_eV": "The film's conduction edge less the substrate's.", "work_of_separation_J_per_m2": "The energy to part the interface into two relaxed slabs, with the film still strained.", "shortest_distance_across_A": "The shortest distance between an atom of the substrate and one of the film.", "interface_dipole_eV": "How far joining raises the film's levels against the substrate's, from where a common vacuum level puts them.", "standard_errors": "Rough allowances for tied endings, a field in a slab, charge in r²SCAN's bands or a semimetal's gap on the k-mesh. They aren't statistical, and leave out the method's own error."}, "search": ["the learned potential PET-MAD, with D3's dispersion, relaxed 64 placings of 4 pairs of endings, and has a work of separation of 0.32 J/m² for this one", "HfSe₃ ends, before relaxing and in one cell of its face, in Se₂, HfSe at 1.4 Å, HfSe at 1.9 Å", "Cu₂CdSiTe₄ ends, before relaxing and in one cell of its face, in Cu, Te at 0.4 Å, Cd at 0.8 Å, Te at 1.3 Å"], "other_endings": ["in the same DFT with Cu₂CdSiTe₄ ending in Te, Si at 0.6 Å, CuTe at 1.3 Å, Te at 1.8 Å, which ranks 0.01 J/m² behind: valence offset +0.04 eV, conduction offset +0.35 eV, dipole −0.35 eV and work of separation 0.30 J/m², with a bare ionisation energy of 5.08 eV for Cu₂CdSiTe₄ and Si–Se nearest across (its joined cell's furthest atom, of Se, moved 1.46 Å; less sure, for a rearranged joined cell and the start of a reaction or of mixing)", "in the same DFT with HfSe₃ ending in Se, HfSe at 1.9 Å (the cut goes through a plane of Se₂, and leaves it partly filled, with Se) and Cu₂CdSiTe₄ ending in Te, Si at 0.6 Å, CuTe at 1.3 Å, Te at 1.8 Å, which ranks 0.15 J/m² behind: valence offset −0.39 eV, conduction offset −0.07 eV, dipole −0.68 eV and work of separation 0.21 J/m², with a bare ionisation energy of 5.36 eV for HfSe₃, a bare ionisation energy of 5.08 eV for Cu₂CdSiTe₄ and Si–Se nearest across (its joined cell's furthest atom, of Cu, moved 0.93 Å; less sure, for next to no gap in the joined cell)", "another pair of endings ties with the first, in this ranking or in the potential's alone, so its values could have come first"], "bonding": "shortest distance across 2.34 Å (Cu–Se, the film's atom first); contacts within 1.17 times their covalent radii and 0.7 Å of both atoms' shortest: Cu–Se 1.6 per nm² at 2.34–2.45 Å, Te–Se 0.8 per nm² at 2.94 Å, Cd–Se 0.8 per nm² at 3.00 Å", "structure": {"cell_A": [[-11.169, 0.0, 0.0], [-3.723, -11.502, 0.0], [0.0, 0.0, 60.48]], "symbols": "Se Se Se Hf Hf Se Se Se Se Se Se Hf Hf Se Se Se Se Se Se Hf Hf Se Se Se Se Se Se Hf Hf Se Se Se Se Se Se Hf Hf Se Se Se Se Se Se Hf Hf Se Se Se Se Se Se Hf Hf Se Se Se Se Se Se Hf Hf Se Se Se Se Se Se Hf Hf Se Se Se Se Se Se Hf Hf Se Se Se Se Se Se Hf Hf Se Se Se Se Se Se Hf Hf Se Se Se Se Se Se Hf Hf Se Se Se Se Se Se Hf Hf Se Se Se Se Se Se Hf Hf Se Se Se Te Si Te Cu Te Cd Te Cu Te Si Te Cu Te Cd Te Cu Te Si Te Cu Te Cd Te Cu Te Si Te Cu Te Cd Te Cu Te Si Te Cu Te Cd Te Cu Te Si Te Cu Te Cd Te Cu Te Si Te Cu Te Cd Te Cu Te Si Te Cu Te Cd Te Cu Te Si Te Cu Te Cd Te Cu Te Si Te Cu Te Cd Te Cu Te Si Te Cu Te Cd Te Cu Te Si Te Cu Te Cd Te Cu Te Si Te Cu Te Cd Te Cu Te Si Te Cu Te Cd Te Cu", "substrate_atoms": 120, "positions_from_the_learned_potential_A": [[-10.24, -5.86, 7.39], [-8.37, -2.93, 7.65], [-8.38, -11.02, 8.59], [-10.24, -1.54, 8.92], [-8.38, -5.29, 9.29], [-10.24, -7.29, 9.27], [-10.24, -3.73, 10.52], [-8.37, -0.6, 10.69], [-10.24, -9.04, 11.88], [-8.38, -6.08, 12.1], [-8.38, -2.46, 13.22], [-10.24, -4.47, 13.24], [-8.38, -8.42, 13.76], [-10.24, -10.43, 13.78], [-10.24, -6.81, 14.88], [-8.38, -3.84, 15.14], [-10.24, -0.63, 16.26], [-8.38, -9.16, 16.52], [-8.38, -5.55, 17.62], [-10.24, -7.55, 17.64], [-8.38, -0.01, 18.16], [-10.24, -2.02, 18.18], [-10.24, -9.9, 19.29], [-8.38, -6.93, 19.54], [-10.24, -3.72, 20.66], [-8.38, -0.75, 20.92], [-8.38, -8.64, 22.02], [-10.24, -10.64, 22.05], [-8.38, -3.1, 22.56], [-10.24, -5.1, 22.58], [-10.24, -1.48, 23.71], [-8.37, -10.04, 23.93], [-10.22, -6.99, 25.0], [-8.38, -3.83, 25.28], [-8.37, -0.3, 26.39], [-10.24, -2.24, 26.49], [-8.35, -6.13, 26.75], [-10.24, -8.07, 27.17], [-10.26, -4.66, 27.97], [-8.35, -1.53, 28.51], [-6.51, -5.86, 7.39], [-4.65, -2.93, 7.65], [-4.66, -11.02, 8.59], [-6.52, -1.54, 8.92], [-4.65, -5.29, 9.29], [-6.52, -7.29, 9.27], [-6.52, -3.73, 10.52], [-4.65, -0.6, 10.69], [-6.52, -9.04, 11.88], [-4.65, -6.08, 12.1], [-4.65, -2.46, 13.22], [-6.52, -4.47, 13.24], [-4.65, -8.42, 13.76], [-6.52, -10.43, 13.78], [-6.52, -6.81, 14.88], [-4.65, -3.84, 15.14], [-6.52, -0.63, 16.26], [-4.65, -9.16, 16.52], [-4.65, -5.55, 17.62], [-6.52, -7.55, 17.64], [-4.65, -0.01, 18.16], [-6.52, -2.02, 18.18], [-6.52, -9.9, 19.29], [-4.65, -6.93, 19.54], [-6.52, -3.72, 20.66], [-4.65, -0.75, 20.92], [-4.65, -8.64, 22.02], [-6.52, -10.64, 22.05], [-4.65, -3.1, 22.56], [-6.52, -5.1, 22.58], [-6.51, -1.49, 23.72], [-4.65, -10.04, 23.93], [-6.5, -7.02, 25.02], [-4.66, -3.83, 25.28], [-4.67, -0.32, 26.63], [-6.53, -2.29, 26.54], [-4.64, -6.09, 26.77], [-6.49, -8.11, 27.14], [-6.53, -4.71, 28.06], [-4.63, -1.77, 28.52], [-2.79, -5.86, 7.39], [-12.1, -2.93, 7.65], [-12.1, -11.02, 8.59], [-2.79, -1.54, 8.92], [-12.1, -5.29, 9.29], [-2.79, -7.29, 9.27], [-2.79, -3.73, 10.52], [-0.93, -0.6, 10.69], [-13.96, -9.04, 11.88], [-12.1, -6.08, 12.1], [-0.93, -2.46, 13.22], [-2.79, -4.47, 13.24], [-12.1, -8.42, 13.76], [-13.96, -10.43, 13.78], [-2.79, -6.81, 14.88], [-12.1, -3.84, 15.14], [-2.79, -0.63, 16.26], [-12.1, -9.16, 16.52], [-12.1, -5.55, 17.62], [-2.79, -7.55, 17.64], [-0.93, -0.01, 18.16], [-2.79, -2.02, 18.18], [-13.96, -9.9, 19.29], [-12.1, -6.93, 19.54], [-2.79, -3.72, 20.66], [-0.93, -0.75, 20.92], [-12.1, -8.64, 22.02], [-13.96, -10.64, 22.05], [-12.1, -3.1, 22.56], [-2.79, -5.1, 22.58], [-2.79, -1.48, 23.72], [-12.09, -10.03, 23.93], [-2.81, -7.01, 24.98], [-12.09, -3.82, 25.25], [-0.95, -0.27, 26.61], [-2.77, -2.31, 26.51], [-12.12, -6.13, 26.71], [-2.8, -8.11, 27.09], [-2.75, -4.7, 28.01], [-0.91, -1.78, 28.42], [-5.31, -4.68, 53.09], [-7.33, -4.69, 51.75], [-11.15, -9.25, 52.61], [-11.23, -4.17, 51.17], [-1.54, -2.16, 51.51], [-4.07, -3.23, 51.05], [-7.79, -6.86, 50.51], [-9.95, -8.41, 50.48], [-11.45, -6.27, 49.85], [-2.7, -6.9, 49.34], [-4.2, -4.96, 48.75], [-6.57, -5.86, 48.5], [-9.78, -9.49, 48.09], [-10.52, -4.77, 47.66], [-0.96, -2.54, 47.2], [-3.24, -3.63, 46.82], [-4.86, -1.71, 46.56], [-9.05, -8.27, 45.97], [-10.56, -6.36, 45.36], [-12.95, -7.18, 45.14], [-3.11, -5.07, 44.72], [-5.69, -6.12, 44.3], [-9.16, -9.65, 43.83], [-9.57, -4.99, 43.46], [-11.2, -3.07, 43.2], [-2.35, -3.88, 42.61], [-3.86, -1.97, 42.0], [-8.12, -8.54, 41.78], [-9.44, -6.43, 41.36], [-12.02, -7.48, 40.94], [-2.47, -5.25, 40.47], [-4.74, -6.35, 40.1], [-6.37, -4.43, 39.83], [-8.69, -5.24, 39.24], [-12.06, -9.08, 38.64], [-1.42, -4.15, 38.42], [-2.75, -2.03, 38.0], [-5.33, -3.09, 37.58], [-8.8, -6.61, 37.11], [-11.08, -7.7, 36.74], [-12.7, -5.78, 36.47], [-3.86, -6.59, 35.88], [-5.45, -4.73, 35.35], [-7.8, -5.66, 34.92], [-10.95, -9.12, 34.59], [-11.66, -4.47, 34.15], [-2.22, -2.26, 33.81], [-4.56, -3.42, 33.38], [-7.86, -7.33, 32.99], [-10.28, -8.02, 32.38], [-11.9, -6.13, 31.88], [-3.31, -6.25, 32.29], [-3.95, -4.22, 31.06], [-6.38, -5.37, 31.54], [-10.39, -9.37, 30.2], [-10.5, -4.83, 30.3], [-7.17, -10.43, 53.09], [-9.2, -10.44, 51.75], [-9.29, -3.5, 52.61], [-13.09, -9.92, 51.17], [-3.41, -7.91, 51.51], [-5.93, -8.98, 51.05], [-5.93, -1.11, 50.51], [-8.09, -2.66, 50.48], [-9.59, -0.52, 49.85], [-0.84, -1.15, 49.34], [-6.06, -10.71, 48.75], [-4.71, -0.11, 48.5], [-7.92, -3.74, 48.09], [-12.38, -10.52, 47.66], [-2.83, -8.29, 47.2], [-5.1, -9.38, 46.82], [-6.73, -7.46, 46.56], [-7.19, -2.52, 45.97], [-8.69, -0.61, 45.36], [-11.09, -1.43, 45.14], [-4.97, -10.82, 44.72], [-3.83, -0.37, 44.3], [-7.3, -3.89, 43.83], [-11.43, -10.74, 43.46], [-13.06, -8.82, 43.2], [-4.21, -9.63, 42.61], [-5.72, -7.72, 42.0], [-6.26, -2.79, 41.78], [-7.58, -0.68, 41.36], [-10.16, -1.73, 40.94], [-4.33, -11.0, 40.47], [-2.88, -0.59, 40.1], [-8.23, -10.18, 39.83], [-10.55, -10.99, 39.24], [-10.2, -3.32, 38.64], [-3.29, -9.9, 38.42], [-4.61, -7.78, 38.0], [-7.19, -8.84, 37.58], [-6.94, -0.86, 37.11], [-9.21, -1.95, 36.74], [-10.84, -0.03, 36.47], [-2.0, -0.84, 35.88], [-7.22, -10.43, 35.28], [-9.62, -11.25, 35.04], [-9.09, -3.45, 34.73], [-13.53, -10.15, 34.19], [-4.15, -8.03, 33.81], [-6.37, -9.5, 33.06], [-6.01, -1.31, 33.05], [-8.44, -2.05, 32.73], [-10.08, -0.31, 31.95], [-1.57, -0.4, 32.28], [-5.95, -10.18, 30.65], [-8.44, -11.39, 30.82], [-8.4, -3.57, 30.78], [-12.06, -11.25, 30.17]], "relaxed_positions_A": [[-10.24, -5.86, 7.39], [-8.37, -2.93, 7.65], [-8.38, -11.02, 8.59], [-10.24, -1.54, 8.92], [-8.38, -5.29, 9.29], [-10.24, -7.29, 9.27], [-10.24, -3.73, 10.52], [-8.37, -0.6, 10.69], [-10.24, -9.04, 11.88], [-8.38, -6.08, 12.1], [-8.38, -2.46, 13.22], [-10.24, -4.47, 13.24], [-8.38, -8.42, 13.76], [-10.24, -10.43, 13.78], [-10.24, -6.81, 14.88], [-8.38, -3.84, 15.14], [-10.24, -0.63, 16.26], [-8.38, -9.16, 16.52], [-8.38, -5.55, 17.62], [-10.24, -7.55, 17.64], [-8.38, -0.01, 18.16], [-10.24, -2.02, 18.18], [-10.24, -9.9, 19.29], [-8.38, -6.93, 19.54], [-10.24, -3.72, 20.66], [-8.38, -0.75, 20.92], [-8.38, -8.64, 22.02], [-10.24, -10.64, 22.05], [-8.38, -3.1, 22.56], [-10.24, -5.1, 22.58], [-10.25, -1.49, 23.7], [-8.38, -10.05, 23.93], [-10.21, -7.01, 25.01], [-8.37, -3.84, 25.28], [-8.36, -0.32, 26.38], [-10.23, -2.24, 26.49], [-8.35, -6.14, 26.76], [-10.22, -8.09, 27.21], [-10.25, -4.66, 27.95], [-8.34, -1.6, 28.55], [-6.51, -5.86, 7.39], [-4.65, -2.93, 7.65], [-4.66, -11.02, 8.59], [-6.52, -1.54, 8.92], [-4.65, -5.29, 9.29], [-6.52, -7.29, 9.27], [-6.52, -3.73, 10.52], [-4.65, -0.6, 10.69], [-6.52, -9.04, 11.88], [-4.65, -6.08, 12.1], [-4.65, -2.46, 13.22], [-6.52, -4.47, 13.24], [-4.65, -8.42, 13.76], [-6.52, -10.43, 13.78], [-6.52, -6.81, 14.88], [-4.65, -3.84, 15.14], [-6.52, -0.63, 16.26], [-4.65, -9.16, 16.52], [-4.65, -5.55, 17.62], [-6.52, -7.55, 17.64], [-4.65, -0.01, 18.16], [-6.52, -2.02, 18.18], [-6.52, -9.9, 19.29], [-4.65, -6.93, 19.54], [-6.52, -3.72, 20.66], [-4.65, -0.75, 20.92], [-4.65, -8.64, 22.02], [-6.52, -10.64, 22.05], [-4.65, -3.1, 22.56], [-6.52, -5.1, 22.58], [-6.5, -1.5, 23.71], [-4.65, -10.05, 23.93], [-6.49, -7.04, 25.04], [-4.66, -3.84, 25.28], [-4.64, -0.34, 26.62], [-6.52, -2.29, 26.54], [-4.63, -6.1, 26.78], [-6.49, -8.12, 27.18], [-6.52, -4.71, 28.05], [-4.63, -1.79, 28.53], [-2.79, -5.86, 7.39], [-12.1, -2.93, 7.65], [-12.1, -11.02, 8.59], [-2.79, -1.54, 8.92], [-12.1, -5.29, 9.29], [-2.79, -7.29, 9.27], [-2.79, -3.73, 10.52], [-0.93, -0.6, 10.69], [-13.96, -9.04, 11.88], [-12.1, -6.08, 12.1], [-0.93, -2.46, 13.22], [-2.79, -4.47, 13.24], [-12.1, -8.42, 13.76], [-13.96, -10.43, 13.78], [-2.79, -6.81, 14.88], [-12.1, -3.84, 15.14], [-2.79, -0.63, 16.26], [-12.1, -9.16, 16.52], [-12.1, -5.55, 17.62], [-2.79, -7.55, 17.64], [-0.93, -0.01, 18.16], [-2.79, -2.02, 18.18], [-13.96, -9.9, 19.29], [-12.1, -6.93, 19.54], [-2.79, -3.72, 20.66], [-0.93, -0.75, 20.92], [-12.1, -8.64, 22.02], [-13.96, -10.64, 22.05], [-12.1, -3.1, 22.56], [-2.79, -5.1, 22.58], [-2.79, -1.49, 23.72], [-12.1, -10.04, 23.95], [-2.8, -7.04, 25.0], [-12.08, -3.83, 25.24], [-0.95, -0.28, 26.61], [-2.76, -2.33, 26.51], [-12.1, -6.15, 26.72], [-2.79, -8.13, 27.12], [-2.74, -4.71, 27.99], [-0.9, -1.81, 28.42], [-5.31, -4.64, 53.06], [-7.34, -4.66, 51.71], [-11.15, -9.22, 52.58], [-11.24, -4.14, 51.14], [-1.55, -2.13, 51.47], [-4.07, -3.2, 51.02], [-7.79, -6.82, 50.48], [-9.96, -8.37, 50.45], [-11.46, -6.24, 49.82], [-2.71, -6.86, 49.3], [-4.2, -4.93, 48.72], [-6.58, -5.82, 48.47], [-9.79, -9.46, 48.06], [-10.52, -4.73, 47.63], [-0.97, -2.5, 47.16], [-3.24, -3.6, 46.79], [-4.87, -1.68, 46.52], [-9.05, -8.24, 45.94], [-10.56, -6.33, 45.33], [-12.95, -7.15, 45.11], [-3.11, -5.04, 44.69], [-5.69, -6.09, 44.27], [-9.16, -9.61, 43.8], [-9.58, -4.95, 43.43], [-11.2, -3.04, 43.16], [-2.36, -3.85, 42.57], [-3.86, -1.93, 41.97], [-8.12, -8.51, 41.75], [-9.45, -6.39, 41.33], [-12.03, -7.45, 40.91], [-2.47, -5.22, 40.44], [-4.74, -6.31, 40.06], [-6.37, -4.39, 39.8], [-8.69, -5.2, 39.21], [-12.06, -9.04, 38.6], [-1.43, -4.11, 38.38], [-2.75, -2.0, 37.96], [-5.33, -3.05, 37.54], [-8.81, -6.58, 37.07], [-11.08, -7.67, 36.7], [-12.71, -5.75, 36.44], [-3.86, -6.56, 35.85], [-5.45, -4.68, 35.3], [-7.81, -5.6, 34.9], [-10.97, -9.09, 34.56], [-11.69, -4.43, 34.12], [-2.25, -2.22, 33.77], [-4.57, -3.36, 33.36], [-7.89, -7.3, 32.98], [-10.3, -7.98, 32.35], [-11.93, -6.1, 31.84], [-3.3, -6.25, 32.22], [-4.04, -4.21, 31.04], [-6.41, -5.4, 31.53], [-10.41, -9.37, 30.17], [-10.52, -4.83, 30.27], [-7.17, -10.39, 53.06], [-9.2, -10.41, 51.71], [-9.29, -3.47, 52.58], [-13.1, -9.89, 51.14], [-3.41, -7.88, 51.47], [-5.93, -8.95, 51.02], [-5.93, -1.07, 50.48], [-8.09, -2.62, 50.45], [-9.59, -0.49, 49.82], [-0.85, -1.11, 49.3], [-6.06, -10.68, 48.72], [-4.72, -0.07, 48.47], [-7.93, -3.71, 48.06], [-12.39, -10.48, 47.63], [-2.83, -8.25, 47.16], [-5.1, -9.35, 46.79], [-6.73, -7.43, 46.52], [-7.19, -2.49, 45.94], [-8.7, -0.58, 45.33], [-11.09, -1.4, 45.11], [-4.97, -10.79, 44.69], [-3.83, -0.34, 44.27], [-7.3, -3.86, 43.8], [-11.44, -10.71, 43.43], [-13.06, -8.79, 43.16], [-4.22, -9.6, 42.57], [-5.73, -7.68, 41.97], [-6.26, -2.76, 41.75], [-7.59, -0.64, 41.33], [-10.17, -1.69, 40.91], [-4.33, -10.97, 40.44], [-2.88, -0.56, 40.06], [-8.23, -10.14, 39.8], [-10.55, -10.95, 39.21], [-10.2, -3.29, 38.6], [-3.29, -9.86, 38.38], [-4.61, -7.75, 37.96], [-7.19, -8.8, 37.54], [-6.94, -0.82, 37.07], [-9.22, -1.92, 36.7], [-10.85, 0.0, 36.44], [-2.0, -0.81, 35.85], [-7.22, -10.39, 35.23], [-9.62, -11.18, 35.04], [-9.11, -3.41, 34.67], [-13.56, -10.11, 34.17], [-4.17, -7.99, 33.75], [-6.36, -9.45, 33.01], [-6.02, -1.27, 33.07], [-8.43, -1.99, 32.68], [-10.1, -0.26, 31.92], [-1.56, -0.36, 32.25], [-6.01, -10.18, 30.6], [-8.47, -11.4, 30.85], [-8.43, -3.55, 30.75], [-12.07, -11.25, 30.15]], "largest_force_eV_per_A": 0.02}, "notes_on_the_results": {"warnings": ["Alone, the slab of Cu₂CdSiTe₄ has states deep in its gap, as a face that isn't fully reconstructed does. Its bare levels, the dipole and the work may therefore be far from a real surface's, and so may the line-up where the crystals hardly bond.", "In r²SCAN's narrower gaps the two crystals' bands overlap, so charge that passes between them may make the offsets too small.", "Alone, the slab of Cu₂CdSiTe₄ has rearranged, moving an atom of Cu by 1.2 Å, much as in the joined cell. Its bare levels are that slab's, and the work is measured against it."]}, "run_times": ["structure search with the learned potential PET-MAD and D3 (232 atoms): 935 s on 16 vCPUs (AMD EPYC).", "r²SCAN+rVV10 potentials and edges of a bulk crystal in our DFT code, 2 runs (8 atoms): 6 to 8 s each on 16 vCPUs (AMD EPYC).", "HSE06 band edges of a bulk crystal in our DFT code, 2 runs (8 atoms): 15 s each on 16 vCPUs (AMD EPYC).", "r²SCAN+rVV10 relaxation of a slab in our DFT code, 3 runs (232 atoms): 745 to 1,794 s each on 60 vCPUs (AMD EPYC, Intel Xeon).", "r²SCAN+rVV10 single point of a slab in our DFT code, 3 runs (232 atoms): 495 to 679 s each on 60 vCPUs (AMD EPYC, Intel Xeon).", "r²SCAN+rVV10 relaxation of a slab in our DFT code, 4 runs (112 to 120 atoms): 247 to 774 s each on 16 vCPUs (AMD EPYC, Intel Xeon).", "r²SCAN+rVV10 single point of a slab in our DFT code, 4 runs (112 to 120 atoms): 100 to 125 s each on 16 vCPUs (AMD EPYC).", "r²SCAN+rVV10 relaxation of a slab in our DFT code, with no result as it stopped with an error, 6 runs: 390 to 603 s each on 16 vCPUs (AMD EPYC, Intel Xeon).", "r²SCAN+rVV10 single point of a slab in our DFT code, with no result as it stopped with an error, 6 runs: 624 to 910 s each on 16 vCPUs (AMD EPYC, Intel Xeon)."]}